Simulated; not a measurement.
{"formula": "Ca6PtO8", "space_group": "Fm-3m", "property": "orbital make-up of the electronic states", "method": {"name": "r²SCAN, with Löwdin's projections of the states", "program": "our DFT code", "known_error": "In our tests on 61 crystals, our DFT code and VASP agreed within 0.05 eV on a centre and 1 point on a share nine times in ten, but another choice of orbitals often changes a share by 10 to 60% of itself, and typically moves a centre by 0.1 eV, or by 0.3 for an early metal's d and 0.7 for a metal's p."}, "notes": ["Our DFT code projects the states on free atoms' orbitals, made orthogonal by Löwdin's method, and our own script averages over energy, so counts and shares are approximate.", "A shell's centre is the mean energy of the middle 80% of its filled states, over all its element's atoms, and its marks are the means around their 10% and 90% points. Its count includes its share of the bonds, so a formally empty shell has one too.", "What a shell has below the lowest energy that is counted, as in the 2s bands of N, O and F, is left out, so its count can be short.", "Energies are from the valence-band top, and states are counted down to −12 eV. A shell may have gaps between its marks, so its centre is a mean and needn't be a level. Weight in a distant band can pull a mark far out, and the centre too.", "The shares of the highest filled and the lowest empty state are means over any states that are degenerate with them. Those within 0.3 eV can differ, since a flatter band nearby can outweigh that state.", "The rest of the states lies in shells that aren't named, such as most elements' outer s, or in no orbital, as between the atoms. Most metals' empty p shells aren't projected on, so their neighbours' counts and shares take in part of that weight.", "The empty d shell of Ca is projected on for the shares, and not for the counts.", "The d shell of Ca is wide enough to take in part of the neighbours' states, so its weight in the filled states can be too high.", "These states are calculated without spin–orbit coupling, which would split Pt 5d.", "The remaining notes are on the crystal's structure and ground state.", "In our tests on compounds of Rh, Ir, Pd, Pt or Au with oxygen or a halogen, the gap in r²SCAN was typically 30 to 50% narrower than HSE06's, which may itself be too wide.", "With spin–orbit coupling a gap in r²SCAN is usually too narrow, so it needn't be nearer the real one than the gap without."], "structure": {"cell": {"a": 9.444}, "sites": [["Ca", "24d", 0, 0.25, 0.25], ["Pt", "4a", 0, 0, 0], ["O", "8c", 0.25, 0.25, 0.25], ["O", "24e", 0.2206, 0, 0]], "relaxed_in": "r²SCAN", "starting_structure": "a guess, made by putting other elements into another crystal's structure, and relaxing or resizing it with learned potentials"}, "values": {"filled_shells": {"Pt 5d": {"electrons_per_atom": 7.7, "centre_eV": -3.32, "lower_mark_eV": -5.0, "upper_mark_eV": -0.2}, "O 2p": {"electrons_per_atom": 5.3, "centre_eV": -2.35, "lower_mark_eV": -4.4, "upper_mark_eV": -1.1}}, "shares_within_0.3_eV_of_the_valence_band_top_percent": {"O 2p": 52, "Pt 5d": 42, "Ca 3d": 3, "the rest": 3}, "shares_within_0.3_eV_of_the_conduction_band_bottom_percent": {"Pt 5d": 42, "O 2p": 33, "Ca 3d": 10, "the rest": 15}, "shares_of_the_highest_filled_state_percent": {"O 2p": 57, "Pt 5d": 39, "Ca 3d": 2, "the rest": 2}, "shares_of_the_lowest_empty_state_percent": {"Pt 5d": 42, "O 2p": 28, "Ca 3d": 13, "the rest": 17}}, "ground_state": {"method": "r²SCAN", "program": "our DFT code", "energy_above_hull_meV_per_atom": 0, "magnetic_order": "none"}, "run_times": {"this_property": ["Our DFT code, r²SCAN single point with density of states, 2 runs (15 atoms, 5×5×5 k-mesh, 10×10×10 k-mesh for the density of states): 6 to 8 s each on 16 vCPUs (AMD EPYC).", "Of these, the runs added for the analysis of the shells (methods run: r²SCAN) used 2.1 vCPU-minutes.", "Of these, the runs added for the analysis of the band edges (methods run: r²SCAN) used 96 vCPU-seconds.", "A calculation may also rest on runs that weren't added for it."]}}